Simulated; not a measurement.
{"formula": "CaPdO3", "space_group": "P2_1/m", "property": "orbital make-up of the electronic states", "method": {"name": "r²SCAN, with Löwdin's projections of the states", "program": "our DFT code", "known_error": "In our tests on 61 crystals, our DFT code and VASP agreed within 0.05 eV on a centre and 1 point on a share nine times in ten, but another choice of orbitals often changes a share by 10 to 60% of itself, and typically moves a centre by 0.1 eV, or by 0.3 for an early metal's d and 0.7 for a metal's p."}, "notes": ["Our DFT code projects the states on free atoms' orbitals, made orthogonal by Löwdin's method, and our own script averages over energy, so counts and shares are approximate.", "A shell's centre is the mean energy of the middle 80% of its filled states, over all its element's atoms, and its marks are the means around their 10% and 90% points. Its count includes its share of the bonds, so a formally empty shell has one too.", "What a shell has below the lowest energy that is counted, as in the 2s bands of N, O and F, is left out, so its count can be short.", "Energies are from the valence-band top, and states are counted down to −12 eV. A shell may have gaps between its marks, so its centre is a mean and needn't be a level. Weight in a distant band can pull a mark far out, and the centre too.", "The shares of the highest filled and the lowest empty state are means over any states that are degenerate with them. Those within 0.3 eV can differ, since a flatter band nearby can outweigh that state.", "The rest of the states lies in shells that aren't named, such as most elements' outer s, or in no orbital, as between the atoms. Most metals' empty p shells aren't projected on, so their neighbours' counts and shares take in part of that weight.", "The empty d shell of Ca is projected on for the shares, and not for the counts.", "The d shell of Ca is wide enough to take in part of the neighbours' states, so its weight in the filled states can be too high."], "caution": "The crystal's structure or ground state is in some doubt; see the notes after the results.", "values": {"filled_shells": {"Pd 4d": {"electrons_per_atom": 7.9, "centre_eV": -4.07, "lower_mark_eV": -6.6, "upper_mark_eV": -1.0}, "O 2p": {"electrons_per_atom": 5.0, "centre_eV": -3.0, "lower_mark_eV": -6.1, "upper_mark_eV": -0.9}}, "shares_within_0.3_eV_of_the_valence_band_top_percent": {"O 2p": 64, "Pd 4d": 32, "Ca 3d": 1, "the rest": 3}, "shares_within_0.3_eV_of_the_conduction_band_bottom_percent": {"Pd 4d": 45, "O 2p": 43, "Ca 3d": 2, "the rest": 9}, "shares_of_the_highest_filled_state_percent": {"O 2p": 75, "Pd 4d": 21, "the rest": 3}, "shares_of_the_lowest_empty_state_percent": {"Pd 4d": 47, "O 2p": 40, "Ca 3d": 2, "the rest": 10}}, "structure": {"cell": {"a": 8.906, "b": 3.127, "c": 12.464, "beta": 102.61}, "sites": [["Ca", "2e", 0.0083, 0.25, 0.3498], ["Ca", "2e", 0.3337, 0.25, 0.0573], ["Ca", "2e", 0.3921, 0.25, 0.3387], ["Pd", "2e", 0.0045, 0.25, 0.8948], ["Pd", "2e", 0.3569, 0.25, 0.8062], ["Pd", "2e", 0.7325, 0.25, 0.4583], ["O", "2e", 0.1235, 0.25, 0.78], ["O", "2e", 0.1183, 0.25, 0.1776], ["O", "2e", 0.1235, 0.25, 0.5453], ["O", "2e", 0.4107, 0.25, 0.5408], ["O", "2e", 0.5835, 0.25, 0.8089], ["O", "2e", 0.6066, 0.25, 0.0849], ["O", "2e", 0.6551, 0.25, 0.2947], ["O", "2e", 0.7871, 0.25, 0.6208], ["O", "2e", 0.8795, 0.25, 0.0148]], "relaxed_in": "r²SCAN", "starting_structure": "a guess, made by putting other elements into another crystal's structure, and relaxing or resizing it with learned potentials"}, "ground_state": {"method": "r²SCAN", "program": "our DFT code", "energy_above_hull_meV_per_atom": 0, "magnetic_order": "none"}, "notes_on_the_results": {"notes": ["The remaining notes are on the crystal's structure and ground state.", "An estimate puts this formula's other structure higher. It rests on a stored DFT result in our DFT code's r²SCAN+rVV10, shifted by a fit to the scale of our DFT code's r²SCAN. Only the shift depends on a structure that a learned potential relaxed.", "In our tests on compounds of Rh, Ir, Pd, Pt or Au with oxygen or a halogen, so narrow a gap in r²SCAN was typically 45 to 65% narrower than HSE06's, which may itself be too wide."]}, "run_times": {"this_property": ["Our DFT code, r²SCAN single point with density of states, 2 runs (30 atoms, 108 k-points, 630-point k-mesh for the density of states): 71 to 91 s each on 16 vCPUs (AMD EPYC).", "Of these, the runs added for the analysis of the shells (methods run: r²SCAN) used 19 vCPU-minutes.", "Of these, the runs added for the analysis of the band edges (methods run: r²SCAN) used 24 vCPU-minutes.", "A calculation may also rest on runs that weren't added for it."]}}